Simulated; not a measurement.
{"formula": "Pb4Gd3BiO14", "space_group": "R-3m", "property": "magnetic ordering temperature, exchange couplings and magnons", "method": {"name": "r²SCAN fit to collinear orders' energies, with a classical Monte Carlo", "program": "The DFT code and UppASD 6.0.2", "known_error": "Our tests had too few crystals with such spins to give its error."}, "notes": ["These values belong to the calculated collinear order, which may well not be the real one, and another order would have others.", "The couplings are from the energies of collinear orders, with the relaxed crystal held. 14 runs were made, in cells of up to 44 atoms. The k-meshes have 18 to 27 points.", "The model leaves out anisotropy, which can hold a collinear order against a small gain.", "The Curie–Weiss temperature is much rougher than an ordering temperature, and can have the wrong sign where couplings compete.", "A coupling's neighbours are the number of such pairs that an atom of its first site has, on average.", "With the same couplings, quantum spins S would have mean-field and Curie–Weiss temperatures (S + 1)/S times as large as these classical ones.", "The model leaves out the spins' dipolar energy, which matters where they order at a few kelvin.", "The values leave out spin–orbit coupling.", "The remaining notes are on the crystal's structure and ground state.", "The gap in r²SCAN is typically 20 to 30% too narrow, by our tests.", "r²SCAN can choose the wrong magnetic order, or give one to a crystal that really has none."], "caution": "Some of these results are doubtful; see the notes after them.", "structure": {"cell": {"a": 7.635, "c": 18.639}, "sites": [["Pb", "3a", 0, 0, 0], ["Pb", "9d", 0.5, 0, 0.5], ["Gd", "9e", 0.5, 0, 0], ["Bi", "3b", 0, 0, 0.5], ["O", "6c", 0, 0, 0.3723], ["O", "18h", 0.1448, 0.8552, 0.1993], ["O", "18h", 0.1464, 0.8536, 0.9483]], "relaxed_in": "r²SCAN", "starting_structure": "a guess, made by putting other elements into another crystal's structure, and relaxing or resizing it with learned potentials"}, "values": {"curie_temperature_K": null, "mean_field_temperature_K": null, "curie_weiss_temperature_K": -7.5, "model_keeps_the_order": false, "magnon_bandwidth_meV": null, "mean_spins_with_what_they_induce_μB": {"Gd": 7.0}, "chief_couplings": [{"pair": "Gd–Gd", "distance_Å": 3.82, "neighbours": 4, "spins": "67% opposed", "J_meV": -0.47}, {"pair": "Gd–Gd", "distance_Å": 6.59, "neighbours": 4, "spins": "67% opposed", "J_meV": 0.0}, {"pair": "Gd–Gd", "distance_Å": 6.61, "neighbours": 4, "spins": "67% opposed", "J_meV": -0.01}, {"pair": "Gd–Gd", "distance_Å": 7.62, "neighbours": 4, "spins": "parallel", "J_meV": 0.0}, {"pair": "Gd–Gd", "distance_Å": 7.64, "neighbours": 2, "spins": "parallel", "J_meV": 0.0}]}, "ground_state": {"method": "r²SCAN", "program": "dft", "energy_above_hull_meV_per_atom": 3, "magnetic_order": "ferrimagnetic", "kind_of_order_is_decided_in_this_method": false}, "notes_on_the_results": {"notes": ["They are fitted to E = −Σ J e·e over pairs of unit vectors, so a positive J favours parallel spins. There are 7 couplings, out to 7.6 Å, which take in those of longer bonds. Of the couplings, 2 are too small to tell from none, and taken as none. The fit misses the energies by 0.00 meV per spin, where those energies span 1.3 meV per spin.", "All of one atom's couplings add up to: Gd +0.63 meV. In such a sum each counts as positive where it favours this order. In the model, parallel spins lie 1.3 meV per spin above this order, with the structure held.", "Cooled in UppASD, the model ends in a spiral or canted state, 0.16 meV per spin below this order. That gain is 34.0% of the cooled state's energy. In that state the Gd–Gd pairs at 3.82 Å that are parallel in this order have a mean cosine of −0.50, and the Gd–Gd pairs at 3.82 Å that are opposed in this order have a mean cosine of −0.50.", "In a classical Monte Carlo (UppASD) the cooled state orders at 0.18 K, against 3.7 K in mean field. Since that state isn't the collinear order that was calculated, neither of its temperatures is given as a value. In one direction its order has next to no stiffness, since its layers or chains are hardly coupled or since couplings cancel, and a lone layer or chain of such spins never quite orders. So the Monte Carlo's figure is only an estimate: the temperature at which the order spreads across the finite sample that was simulated, or across one of its layers. Whether and where the real crystal orders would depend on its anisotropy and on quantum fluctuations, which are left out. In a ferrimagnet the Curie–Weiss temperature describes only the susceptibility far above the transition, and says little about the transition itself.", "The remaining notes are on the crystal's structure and ground state.", "The magnetic order is undecided, since the lowest states are too close to rank with confidence."]}, "run_times": {"this_property": ["r²SCAN single point, 2 runs (22 atoms, 3×3×3 k-mesh, spin-polarised): 30 to 32 s each on 4 vCPUs (Intel Xeon).", "r²SCAN single point, 12 runs (44 atoms, spin-polarised): from 15 s to 31 s (both of those: 18 k-points) on 16 vCPUs, summing to 5.0 min.", "UppASD, classical Heisenberg Monte Carlo temperature scan with the model's ground state (3 spins and 27 couplings per cell, supercells of some thousands of spins): 43 s on 16 vCPUs (AMD EPYC).", "Together these used 96 vCPU-minutes."]}}